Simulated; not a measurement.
{"formula": "FrInBi2", "space_group": "C2/c", "property": "plasma frequency and Fermi velocity", "method": {"name": "r²SCAN+rVV10", "program": "The DFT code and BoltzTraP2 26.3.1", "known_error": "In our tests on 28 metals, its plasma frequencies missed the measured ones by 13% in the median and were mostly too high, most of all in the magnets Fe and FeSn, at 1.7 and 2.6 times the measured."}, "notes": ["BoltzTraP2 interpolated the bands from 489 irreducible k-points. The sums over the Fermi surface are at 300 K, without spin–orbit coupling. The plasma frequency is Drude's, unscreened. All electrons are taken to have one mean free path λ, which isn't calculated. Correlations that make electrons heavier are left out.", "The remaining notes are on the crystal's structure and ground state.", "Nearly all the compounds of Fr from which the hull is built are copies of like elements' compounds, so a missing competing phase is likelier than usual."], "caution": "Some of these results are doubtful; see the notes after them.", "values": {"plasma_frequency_eV": 0.59, "rms_fermi_velocity_1e5_m_per_s": 3.29, "resistivity_times_mean_free_path_1e-16_ohm_m2": 539, "lowest_plasma_frequency_eV": 0.41, "highest_plasma_frequency_eV": 0.73, "resistivity_times_mean_free_path_along_best_axis_1e-16_ohm_m2": 354, "resistivity_times_mean_free_path_along_worst_axis_1e-16_ohm_m2": null}, "structure": {"cell": {"a": 6.812, "b": 14.939, "c": 6.802, "beta": 111.43}, "sites": [["Fr", "4e", 0, 0.1057, 0.25], ["In", "4e", 0, 0.7457, 0.25], ["Bi", "8f", 0.1427, 0.3763, 0.1232]], "relaxed_in": "r²SCAN+rVV10", "starting_structure": "a guess, made by putting other elements into another crystal's structure, with its cell estimated from like compounds, by learned potentials and a fit to DFT's volumes"}, "ground_state": {"method": "r²SCAN+rVV10", "program": "dft", "energy_above_hull_meV_per_atom": 3, "magnetic_order": "none"}, "notes_on_the_results": {"notes": ["The plasma frequency is 0.73 eV at 12° from the normal to the bc plane, 0.60 at 12° from c and 0.41 along b, with a root mean square of 0.59. On their own k-mesh, these sums have 0.050 states per eV and atom at the Fermi level.", "The resistivity times λ is 354 × 10⁻¹⁶ Ω m² at 7° from the normal to the bc plane, 527 at 7° from c and 1200 along b, with a harmonic mean of 539. A product of over 999 isn't given as a value, since it is only rough, and the k-mesh's noise can make it far too low.", "In this method it has few carriers, whose number rests on a slight overlap of the bands, so these figures are only rough.", "The remaining notes are on the crystal's structure and ground state.", "The ground state's bands, in r²SCAN+rVV10, touch or overlap only slightly, and that functional can close a real gap.", "Spin–orbit coupling takes the ground state's density of states at the Fermi level from 0.04 to 0.19 per eV per atom."]}, "run_times": {"this_property": ["r²SCAN+rVV10 single point with band energies, 5 runs (8 atoms, 160 k-points): from 11 s (bands at 78 k-points) to 65 s (bands at 320 k-points) on 16 vCPUs, summing to 3.1 min.", "BoltzTraP2, band interpolation and Boltzmann transport, 3 runs (8 atoms, 4 bands): from 2 s (78 irreducible k-points) to 3 s (489 irreducible k-points) on 4 vCPUs (AMD EPYC), summing to 7 s.", "Together these used 50 vCPU-minutes."]}}